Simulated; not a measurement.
{"material": "Pnma BiCuS₂(001) on Pnma InSbS₃(001)", "family": "junctions of semiconductors and insulators", "design": {"substrate": "InSbS3", "film": "BiCuS2", "fit": 1}, "method": "One abrupt interface between two stoichiometric slabs in vacuum, at 0 K, with the film strained to the substrate. Indices are on the axes of each space group's standard setting. Each crystal was relaxed beforehand in r²SCAN+rVV10 in VASP. The learned potential PET-MAD ranked its faces and endings, and with D3 chose the arrangement, and but for magnetic metals and some other magnets set the film's thinning and inner displacements and each slab's far face, which DFT holds as they are. r²SCAN+rVV10 in our DFT code (PAW, 480 eV, dipole correction) relaxed up to 6 Å on each side of the interface, and the same atoms of each slab alone, for up to three pairs of endings. The values are those of the pair with the highest work of separation less the cost of its two cuts, which is the potential's less what the bare slabs gain in DFT. Band edges are those of the unstrained bulk crystals in HSE06, plus any spin–orbit shift, lined up by the atoms' potentials in each slab's middle, and followed to the interface along any field there. The spin–orbit shifts of BiCuS₂ are HSE06's own, on that build. They're how far the whole zone's edges move, against the mean potential, when the coupling is turned on. The spin–orbit shifts of InSbS₃ are from r²SCAN in VASP.", "check_against_measurements": {"summary": "The valence offsets were compared with published measurements on 103 pairs, whatever face was measured, and the conduction offsets on 40, many of them derived from measured gaps. They were 0.91 and 0.93 eV off (root mean square). Half of the valence offsets were within 0.38 eV, but 19 missed by over 1 eV, and the worst by 3.9 eV. Sorted afterwards, those with a face that is said to be made neutral by a partly filled plane, or with a warning of a field, did no better than predicting no change, and those with a gap of over 6 eV were about 1.2 eV off. The work and the dipole are unchecked. About a fifth of the library was added after this comparison: most of its magnets, ordered alloys and semimetals, every crystal of over 24 atoms, and those with Pr, Nd or a noble gas.", "properties": {"valence offset": {"bar": "missed, with a mean error in a change of 0.92 eV, against a bar of 0.35 and 1.76 for predicting no change", "least_change_taken_as_resolved": "0.95 eV"}, "conduction offset": {"bar": "missed, with a mean error in a change of 0.70 eV, against a bar of 0.35 and 1.42 for predicting no change", "least_change_taken_as_resolved": "0.95 eV"}}}, "warnings": ["Nothing tests how far the two crystals would react in time, or whether this interface could be grown. Other faces, endings or oxygen contents can give very different values."], "caution": "Some of these results are doubtful; see the notes after them.", "substrate": {"formula": "InSbS3", "space_group": "Pnma", "lattice_lengths_A": [9.315, 3.827, 13.332], "face": "(001)", "cells_in_the_ending": 1, "outer_planes_before_relaxing": "S, Sb at 0.8 Å, S at 1.2 Å, In at 2.2 Å", "on_the_relaxed_bare_face": "each element's outermost atom lies at a depth of 0.0 Å for S, 0.9 Å for Sb and 2.0 Å for In", "hse06_gap_eV": 2.14, "r2scan_rvv10_gap_without_spin_orbit_coupling_eV": 1.7, "spin_orbit_coupling_included": true, "bare_ionisation_energy_eV": 6.53, "bare_electron_affinity_eV": 4.39}, "film": {"formula": "BiCuS2", "space_group": "Pnma", "lattice_lengths_A": [6.179, 3.892, 14.384], "face": "(001)", "cells_in_the_ending": 1, "outer_planes_before_relaxing": "CuS, S at 1.2 Å, Bi at 1.7 Å", "on_the_relaxed_bare_face": "each element's outermost atom lies at a depth of 0.0 Å for S, 0.7 Å for Cu and 1.7 Å for Bi", "note": "The lattice lengths are the unstrained crystal's, and the bare levels the strained film's.", "hse06_gap_eV": 1.08, "r2scan_rvv10_gap_without_spin_orbit_coupling_eV": 0.73, "spin_orbit_coupling_included": true, "bare_ionisation_energy_eV": 5.99, "bare_electron_affinity_eV": 4.9}, "fit": "3 cells of BiCuS₂(001) on 2 of InSbS₃(001), with [010] along [010], in 71.3 Å² and 156 atoms; the film is strained by +0.5% and −1.7% in the plane and +1.0% along its normal", "values": {"valence_offset_eV": 0.7, "conduction_offset_eV": -0.36, "work_of_separation_J_per_m2": 0.24, "shortest_distance_across_A": 2.45, "interface_dipole_eV": 0.15, "alignment": "straddling (type I), with the lower conduction edge in BiCuS₂ and the higher valence edge in BiCuS₂"}, "standard_errors": {}, "definitions": {"valence_offset_eV": "The film's valence edge less the substrate's.", "conduction_offset_eV": "The film's conduction edge less the substrate's.", "work_of_separation_J_per_m2": "The energy to part the interface into two relaxed slabs, with the film still strained.", "shortest_distance_across_A": "The shortest distance between an atom of the substrate and one of the film.", "interface_dipole_eV": "How far joining raises the film's levels against the substrate's, from where a common vacuum level puts them."}, "search": ["the learned potential PET-MAD, with D3's dispersion, relaxed 32 placings, and has a work of separation of 0.27 J/m² for this one", "InSbS₃ ends, before relaxing and in one cell of its face, in S, Sb at 0.8 Å, S at 1.2 Å, In at 2.2 Å", "BiCuS₂ ends, before relaxing and in one cell of its face, in CuS, S at 1.2 Å, Bi at 1.7 Å"], "other_endings": [], "bonding": "shortest distance across 2.45 Å (Cu–S, the film's atom first); contacts within 1.17 times their covalent radii and 0.7 Å of both atoms' shortest: Cu–S 1.4 per nm² at 2.45 Å", "structure": {"cell_A": [[3.827, 0.0, 0.0], [0.0, 18.63, 0.0], [0.0, 0.0, 61.44]], "symbols": "S Sb S In S S In S Sb S S Sb S In S S In S Sb S S Sb S In S S In S Sb S S Sb S In S S In S Sb S S Sb S In S S In S Sb S S Sb S In S S In S Sb S S Cu S Bi Bi S Cu S S Cu S Bi Bi S Cu S S Cu S Bi Bi S Cu S S Cu S Bi Bi S Cu S S Cu S Bi Bi S Cu S S Cu S Bi Bi S Cu S S Cu S Bi Bi S Cu S S Cu S Bi Bi S Cu S S Cu S Bi Bi S Cu S S Cu S Bi Bi S Cu S S Cu S Bi Bi S Cu S S Cu S Bi Bi S Cu S", "substrate_atoms": 60, "positions_from_the_learned_potential_A": [[2.87, 7.65, 6.61], [0.96, 9.11, 7.54], [0.96, 4.52, 7.73], [2.87, 5.96, 8.62], [2.87, 1.45, 9.18], [0.96, 7.77, 9.6], [0.96, 3.29, 9.96], [2.88, 4.71, 10.89], [2.87, 0.22, 11.36], [0.96, 1.77, 12.1], [0.96, 6.43, 13.26], [2.87, 4.9, 14.04], [2.87, 0.03, 14.46], [0.96, 7.91, 15.41], [0.96, 3.18, 15.79], [2.87, 6.14, 16.24], [2.87, 1.4, 16.61], [0.96, 9.28, 17.57], [0.96, 4.42, 17.98], [2.87, 2.89, 18.77], [2.87, 7.54, 19.92], [0.97, 9.1, 20.66], [0.98, 4.59, 21.17], [2.89, 6.02, 22.08], [2.92, 1.5, 22.5], [0.93, 7.88, 22.87], [1.01, 3.33, 23.43], [2.92, 4.76, 24.32], [2.93, 0.02, 24.47], [1.02, 1.49, 25.44], [2.87, 16.96, 6.61], [0.96, 18.43, 7.54], [0.96, 13.84, 7.73], [2.87, 15.28, 8.62], [2.87, 10.77, 9.18], [0.96, 17.09, 9.6], [0.96, 12.61, 9.96], [2.88, 14.03, 10.89], [2.87, 9.54, 11.36], [0.96, 11.09, 12.1], [0.96, 15.74, 13.26], [2.87, 14.21, 14.04], [2.87, 9.35, 14.46], [0.96, 17.23, 15.41], [0.96, 12.49, 15.79], [2.87, 15.45, 16.24], [2.87, 10.71, 16.61], [0.96, 18.6, 17.57], [0.96, 13.73, 17.98], [2.87, 12.2, 18.77], [2.87, 16.86, 19.92], [0.96, 18.43, 20.63], [0.94, 13.95, 21.08], [2.86, 15.34, 22.04], [2.81, 10.87, 22.33], [0.98, 17.19, 22.83], [0.93, 12.69, 23.32], [2.85, 14.14, 24.25], [2.77, 9.58, 24.43], [0.86, 11.1, 25.29], [2.12, 6.63, 54.83], [2.12, 10.75, 54.12], [0.21, 9.74, 53.61], [0.21, 7.21, 53.11], [2.12, 10.52, 51.1], [2.12, 8.0, 50.64], [0.2, 7.3, 49.56], [0.2, 11.23, 49.42], [0.2, 8.13, 47.43], [0.21, 10.4, 47.29], [2.12, 11.14, 46.21], [2.11, 7.47, 45.7], [0.2, 10.32, 43.88], [0.21, 6.65, 43.37], [2.12, 7.39, 42.3], [2.12, 9.67, 42.15], [2.12, 6.56, 40.17], [2.12, 10.49, 40.03], [0.2, 9.75, 38.95], [0.21, 7.22, 38.44], [2.12, 10.57, 36.62], [2.12, 8.03, 36.11], [0.2, 7.3, 35.03], [0.2, 11.23, 34.89], [0.2, 8.13, 32.9], [0.21, 10.4, 32.76], [2.14, 11.16, 31.71], [2.11, 7.4, 31.22], [0.3, 10.34, 29.36], [0.26, 6.51, 28.82], [2.17, 7.46, 28.29], [2.24, 9.57, 27.71], [2.12, 0.42, 54.83], [2.12, 4.54, 54.12], [0.21, 3.53, 53.61], [0.21, 1.0, 53.11], [2.12, 4.31, 51.1], [2.12, 1.79, 50.64], [0.2, 1.09, 49.56], [0.2, 5.02, 49.42], [0.2, 1.92, 47.43], [0.21, 4.19, 47.29], [2.12, 4.93, 46.21], [2.11, 1.26, 45.7], [0.2, 4.11, 43.88], [0.21, 0.44, 43.37], [2.12, 1.18, 42.3], [2.12, 3.46, 42.15], [2.12, 0.35, 40.17], [2.12, 4.28, 40.03], [0.2, 3.54, 38.95], [0.21, 1.01, 38.44], [2.12, 4.36, 36.62], [2.12, 1.82, 36.11], [0.2, 1.09, 35.03], [0.2, 5.02, 34.89], [0.2, 1.92, 32.9], [0.21, 4.19, 32.76], [2.13, 4.9, 31.73], [2.14, 1.2, 31.18], [0.3, 3.99, 29.35], [3.74, 0.46, 28.65], [1.79, 1.37, 27.71], [2.21, 3.61, 27.62], [2.12, 12.84, 54.83], [2.12, 16.96, 54.12], [0.21, 15.95, 53.61], [0.21, 13.42, 53.11], [2.12, 16.73, 51.1], [2.12, 14.21, 50.64], [0.2, 13.51, 49.56], [0.2, 17.44, 49.42], [0.2, 14.34, 47.43], [0.21, 16.61, 47.29], [2.12, 17.35, 46.21], [2.11, 13.68, 45.7], [0.2, 16.53, 43.88], [0.21, 12.86, 43.37], [2.12, 13.6, 42.3], [2.12, 15.88, 42.15], [2.12, 12.77, 40.17], [2.12, 16.7, 40.03], [0.2, 15.96, 38.95], [0.21, 13.43, 38.44], [2.12, 16.78, 36.62], [2.12, 14.24, 36.11], [0.2, 13.51, 35.03], [0.2, 17.44, 34.89], [0.2, 14.34, 32.9], [0.21, 16.61, 32.76], [2.1, 17.32, 31.67], [2.12, 13.68, 31.19], [0.08, 16.57, 29.12], [0.22, 12.84, 28.65], [2.14, 13.82, 28.06], [2.02, 15.95, 27.41]], "relaxed_positions_A": [[2.87, 7.65, 6.61], [0.96, 9.11, 7.54], [0.96, 4.52, 7.73], [2.87, 5.96, 8.62], [2.87, 1.45, 9.18], [0.96, 7.77, 9.6], [0.96, 3.29, 9.96], [2.88, 4.71, 10.89], [2.87, 0.22, 11.36], [0.96, 1.77, 12.1], [0.96, 6.43, 13.26], [2.87, 4.9, 14.04], [2.87, 0.03, 14.46], [0.96, 7.91, 15.41], [0.96, 3.18, 15.79], [2.87, 6.14, 16.24], [2.87, 1.4, 16.61], [0.96, 9.28, 17.57], [0.96, 4.42, 17.98], [2.87, 2.89, 18.77], [2.87, 7.54, 19.92], [0.96, 9.08, 20.69], [0.98, 4.57, 21.17], [2.89, 6.01, 22.09], [2.93, 1.5, 22.51], [0.94, 7.85, 22.88], [1.0, 3.32, 23.45], [2.91, 4.76, 24.33], [2.92, 0.04, 24.5], [1.02, 1.5, 25.46], [2.87, 16.96, 6.61], [0.96, 18.43, 7.54], [0.96, 13.84, 7.73], [2.87, 15.28, 8.62], [2.87, 10.77, 9.18], [0.96, 17.09, 9.6], [0.96, 12.61, 9.96], [2.88, 14.03, 10.89], [2.87, 9.54, 11.36], [0.96, 11.09, 12.1], [0.96, 15.74, 13.26], [2.87, 14.21, 14.04], [2.87, 9.35, 14.46], [0.96, 17.23, 15.41], [0.96, 12.49, 15.79], [2.87, 15.45, 16.24], [2.87, 10.71, 16.61], [0.96, 18.6, 17.57], [0.96, 13.73, 17.98], [2.87, 12.2, 18.77], [2.87, 16.86, 19.92], [0.95, 18.42, 20.65], [0.94, 13.94, 21.07], [2.86, 15.34, 22.03], [2.81, 10.88, 22.36], [0.98, 17.16, 22.83], [0.93, 12.7, 23.31], [2.85, 14.14, 24.24], [2.78, 9.62, 24.49], [0.87, 11.13, 25.32], [2.12, 6.64, 54.86], [2.12, 10.76, 54.15], [0.21, 9.75, 53.64], [0.21, 7.22, 53.13], [2.12, 10.53, 51.13], [2.12, 8.01, 50.67], [0.2, 7.31, 49.58], [0.21, 11.24, 49.45], [0.2, 8.14, 47.45], [0.21, 10.41, 47.31], [2.12, 11.15, 46.24], [2.12, 7.48, 45.73], [0.2, 10.33, 43.91], [0.21, 6.66, 43.4], [2.12, 7.4, 42.32], [2.12, 9.68, 42.18], [2.12, 6.57, 40.19], [2.12, 10.5, 40.05], [0.2, 9.76, 38.97], [0.21, 7.23, 38.47], [2.12, 10.58, 36.64], [2.12, 8.04, 36.13], [0.2, 7.31, 35.05], [0.21, 11.24, 34.92], [0.2, 8.14, 32.93], [0.21, 10.41, 32.79], [2.14, 11.17, 31.7], [2.12, 7.42, 31.24], [0.3, 10.35, 29.38], [0.24, 6.53, 28.84], [2.16, 7.44, 28.28], [2.23, 9.56, 27.73], [2.12, 0.43, 54.86], [2.12, 4.55, 54.15], [0.21, 3.54, 53.64], [0.21, 1.01, 53.13], [2.12, 4.32, 51.13], [2.12, 1.8, 50.67], [0.2, 1.1, 49.58], [0.21, 5.03, 49.45], [0.2, 1.93, 47.45], [0.21, 4.2, 47.31], [2.12, 4.94, 46.24], [2.12, 1.27, 45.73], [0.2, 4.12, 43.91], [0.21, 0.45, 43.4], [2.12, 1.19, 42.32], [2.12, 3.47, 42.18], [2.12, 0.36, 40.19], [2.12, 4.29, 40.05], [0.2, 3.55, 38.97], [0.21, 1.02, 38.47], [2.12, 4.37, 36.64], [2.12, 1.83, 36.13], [0.2, 1.1, 35.05], [0.21, 5.03, 34.92], [0.2, 1.93, 32.93], [0.21, 4.2, 32.79], [2.13, 4.91, 31.74], [2.14, 1.2, 31.21], [0.29, 4.01, 29.39], [3.75, 0.47, 28.67], [1.81, 1.38, 27.77], [2.19, 3.61, 27.65], [2.12, 12.85, 54.86], [2.12, 16.97, 54.15], [0.21, 15.96, 53.64], [0.21, 13.43, 53.13], [2.12, 16.74, 51.13], [2.12, 14.22, 50.67], [0.2, 13.52, 49.58], [0.21, 17.45, 49.45], [0.2, 14.35, 47.45], [0.21, 16.62, 47.31], [2.12, 17.36, 46.24], [2.12, 13.69, 45.73], [0.2, 16.54, 43.91], [0.21, 12.87, 43.4], [2.12, 13.61, 42.32], [2.12, 15.89, 42.18], [2.12, 12.78, 40.19], [2.12, 16.71, 40.05], [0.2, 15.97, 38.97], [0.21, 13.44, 38.47], [2.12, 16.79, 36.64], [2.12, 14.25, 36.13], [0.2, 13.52, 35.05], [0.21, 17.45, 34.92], [0.2, 14.35, 32.93], [0.21, 16.62, 32.79], [2.1, 17.31, 31.66], [2.12, 13.69, 31.22], [0.1, 16.57, 29.15], [0.21, 12.85, 28.69], [2.12, 13.82, 28.07], [2.04, 15.95, 27.43]], "largest_force_eV_per_A": 0.046}, "notes_on_the_results": {"warnings": ["The comparison with measurements had no search of the whole zone, and took every spin–orbit shift from r²SCAN, so it doesn't test how the edges of BiCuS₂ are found here."]}, "run_times": ["structure search with the learned potential PET-MAD and D3 (156 atoms): 183 s on 16 vCPUs (AMD EPYC).", "r²SCAN+rVV10 potentials and edges of a bulk crystal in our DFT code, 2 runs (16 to 20 atoms): 7 to 9 s each on 16 vCPUs (AMD EPYC, Intel Xeon).", "HSE06 band edges of a bulk crystal in our DFT code (20 atoms): 15 s on 16 vCPUs (AMD EPYC).", "HSE06 band edges of a bulk crystal in our DFT code (16 atoms): 8 s on 60 vCPUs (AMD EPYC).", "r²SCAN+rVV10 relaxation of a slab in our DFT code, 3 runs (60 to 156 atoms): 92 to 550 s each on 16 vCPUs (Intel Xeon).", "r²SCAN+rVV10 single point of a slab in our DFT code, 3 runs (60 to 156 atoms): 53 to 314 s each on 16 vCPUs (Intel Xeon).", "HSE06 band edges of InSbS₃, at listed points and over the zone, in our DFT code (20 atoms): 29 s on 16 vCPUs (AMD EPYC).", "HSE06 band edges of BiCuS₂, at listed points and over the zone, in our DFT code (16 atoms): 25 s on 16 vCPUs (AMD EPYC).", "HSE06 band edges of BiCuS₂ over the zone, without and with spin–orbit coupling, each started from r²SCAN, in our DFT code (16 atoms): 782 s on 16 vCPUs (Intel Xeon)."]}